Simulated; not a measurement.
{"material": "amorphous Si₇₅Al₂₅ oxynitride with 25% N", "family": "silicate, aluminate and oxynitride glasses", "design": {"Al": 25, "Mg": 0, "Sr": 0, "La": 0, "Y": 0, "Sc": 0, "Ta": 0, "Ti": 0, "nitrogen": 25}, "nominal_atomic_percent": {"Si": 28.12, "Al": 9.38, "O": 46.88, "N": 15.62}, "method": "One small cell of this glass, which a learned potential quenched from the melt. r²SCAN in the DFT code relaxed the atoms without spin, in a cell whose volume the potential had set, and HSE06 was run on the result. A gap lies between a cell's highest filled and lowest empty levels at Γ, so tail and defect states count. The formation energy is from the elements' crystals and O₂ and N₂ molecules, with no correction. The quench is many orders of magnitude faster than any real melt's, and the glass has no hydrogen or pores, so a deposited film may be denser or lighter. This composition may crystallise, unmix or lose nitrogen when it is really melted.", "check_against_measurements": "None of these values has been checked against measurements.", "atoms_in_the_cell": {"Al": 7, "N": 13, "O": 37, "Si": 23}, "shows_crystalline_order": false, "formation_energy_ev_per_atom": -2.384, "r2scan_gap_ev": 3.896, "hse06_gap_ev": 4.89, "relaxation": {"converged": true, "steps": 10, "energy_change_ev": -0.101, "largest_force_left_ev_per_angstrom": 0.052}, "structure_from_the_learned_potential": {"cubic_cell_side_angstrom": 10.12, "positions_angstrom": {"Al": [[3.521, 1.031, 8.988], [9.362, 5.952, 8.881], [8.88, 9.421, 4.879], [6.99, 4.817, 9.596], [3.477, 8.212, 7.098], [9.85, 6.898, 2.955], [6.735, 1.235, 5.533]], "N": [[9.418, 7.426, 4.87], [7.319, 2.354, 6.889], [4.533, 1.825, 7.723], [6.17, 5.491, 3.613], [6.806, 3.089, 3.744], [6.885, 6.933, 6.342], [2.683, 4.064, 0.038], [7.461, 4.268, 1.262], [1.99, 8.433, 6.055], [8.357, 4.72, 5.678], [1.528, 1.616, 9.076], [2.267, 1.233, 6.188], [1.403, 7.507, 3.361]], "O": [[6.727, 0.937, 9.109], [2.161, 2.382, 1.652], [10.02, 3.463, 0.445], [9.751, 5.24, 2.501], [3.355, 9.297, 8.742], [7.251, 1.145, 1.662], [4.947, 8.806, 6.466], [9.216, 0.643, 10.116], [4.028, 6.315, 6.729], [4.089, 7.377, 3.204], [6.323, 8.25, 4.115], [7.419, 9.587, 6.01], [5.863, 5.845, 8.625], [2.948, 6.926, 9.424], [1.74, 5.795, 5.422], [0.042, 0.314, 7.595], [6.08, 3.409, 9.212], [3.333, 3.659, 5.903], [9.208, 2.649, 2.676], [7.935, 0.768, 4.171], [8.041, 6.463, 9.935], [5.006, 1.469, 5.214], [8.77, 7.842, 2.011], [4.173, 1.639, 0.349], [7.33, 8.99, 0.19], [2.114, 4.972, 7.824], [4.747, 3.769, 1.922], [0.99, 8.944, 9.675], [0.305, 0.022, 4.81], [10.087, 2.891, 6.904], [5.776, 4.536, 6.135], [0.681, 5.905, 9.785], [9.464, 6.691, 7.351], [2.912, 8.727, 1.318], [8.472, 4.426, 8.405], [6.202, 7.2, 1.618], [2.811, 9.73, 3.83]], "Si": [[7.6, 0.444, 0.227], [1.393, 2.894, 0.285], [5.682, 7.073, 3.155], [2.524, 8.426, 9.919], [0.963, 1.655, 7.256], [2.794, 8.346, 2.92], [7.622, 7.607, 0.926], [8.554, 3.535, 6.975], [6.245, 4.174, 2.448], [3.638, 2.984, 1.051], [8.553, 6.429, 6.055], [9.105, 4.0, 1.729], [1.867, 9.953, 5.178], [6.828, 4.457, 4.863], [1.163, 7.297, 5.053], [6.307, 8.402, 5.753], [2.157, 5.466, 9.369], [5.691, 5.891, 7.057], [3.853, 2.076, 6.188], [7.827, 1.897, 2.995], [6.154, 2.184, 8.214], [2.818, 5.1, 6.4], [0.344, 0.237, 9.208]]}}, "structure_relaxed_by_dft": {"cubic_cell_side_angstrom": 10.12, "positions_angstrom": {"Al": [[3.538, 1.108, 8.997], [9.356, 5.967, 8.883], [8.886, 9.396, 4.915], [6.983, 4.817, 9.59], [3.441, 8.078, 7.22], [9.83, 6.886, 2.973], [6.747, 1.21, 5.542]], "N": [[9.407, 7.413, 4.884], [7.333, 2.332, 6.902], [4.549, 1.84, 7.703], [6.214, 5.493, 3.618], [6.803, 3.082, 3.723], [6.875, 6.879, 6.331], [2.702, 4.182, 0.029], [7.455, 4.256, 1.251], [2.013, 8.378, 6.082], [8.36, 4.702, 5.681], [1.53, 1.697, 9.074], [2.3, 1.183, 6.204], [1.381, 7.499, 3.39]], "O": [[6.702, 0.934, 9.123], [2.179, 2.47, 1.618], [10.035, 3.541, 0.433], [9.723, 5.233, 2.52], [3.347, 9.417, 8.8], [7.243, 1.11, 1.688], [4.917, 8.717, 6.578], [9.194, 0.728, 10.108], [4.028, 6.224, 6.678], [4.08, 7.314, 3.225], [6.256, 8.25, 4.168], [7.383, 9.564, 6.028], [5.833, 5.832, 8.607], [2.896, 7.071, 9.095], [1.709, 5.748, 5.394], [0.069, 0.324, 7.623], [6.085, 3.417, 9.2], [3.334, 3.606, 5.842], [9.209, 2.627, 2.644], [7.966, 0.775, 4.197], [8.033, 6.464, 9.954], [5.025, 1.432, 5.187], [8.768, 7.86, 2.04], [4.195, 1.729, 0.345], [7.369, 8.986, 0.174], [2.087, 4.927, 7.762], [4.747, 3.857, 1.916], [0.975, 9.04, 9.751], [0.327, 10.097, 4.838], [10.11, 2.89, 6.909], [5.786, 4.473, 6.134], [0.718, 5.997, 9.738], [9.463, 6.691, 7.346], [2.904, 8.575, 1.31], [8.476, 4.431, 8.406], [6.206, 7.225, 1.652], [2.824, 9.68, 3.842]], "Si": [[7.588, 0.454, 0.233], [1.412, 3.002, 0.27], [5.68, 7.066, 3.187], [2.508, 8.501, 9.891], [0.983, 1.656, 7.251], [2.793, 8.284, 2.941], [7.625, 7.613, 0.952], [8.564, 3.526, 6.978], [6.26, 4.179, 2.45], [3.654, 3.076, 1.034], [8.545, 6.406, 6.056], [9.096, 3.999, 1.733], [1.894, 9.893, 5.205], [6.834, 4.432, 4.856], [1.156, 7.269, 5.078], [6.268, 8.367, 5.812], [2.167, 5.522, 9.26], [5.682, 5.828, 7.037], [3.879, 2.037, 6.168], [7.832, 1.884, 2.998], [6.157, 2.192, 8.223], [2.809, 5.042, 6.332], [0.342, 0.321, 9.236]]}}, "run_times": ["a learned potential's quench at 7 K/ps in LAMMPS, 4 melts to a run, 4 runs (400 atoms): 4,167 to 4,818 s each on 4 vCPUs (AMD EPYC).", "a learned potential's quench of 6 small cells in LAMMPS (80 atoms): 400 s on 4 vCPUs (AMD EPYC).", "r²SCAN relaxation, 6 runs (80 atoms): 21 to 39 s each on 16 vCPUs (Intel Xeon).", "r²SCAN single point, 6 runs (80 atoms): 6 to 17 s each on 16 vCPUs (AMD EPYC, Intel Xeon).", "HSE06 single point, 6 runs (80 atoms): 17 to 21 s each on 16 vCPUs (Intel Xeon)."]}